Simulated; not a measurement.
{"series": "Selective deposition: MoO₂Cl₂ [dichlorodioxomolybdenum] on a layer of benzotriazole on each surface", "what_changes": "the surface", "about": "These values are gathered from the members' own records, and the series may have further members that aren't given here. A pair of members is compared in the methods that have both. The methods disagree on it if two put it in opposite orders, each by more than any stated margin, and it's otherwise too close to tell if one is within that margin. Signs are counted likewise. A percentage is null where the mean size is within the margin. Agreement between methods doesn't show that they're right.", "quantities": [{"quantity": "the whole precursor's adsorption energy on the full layer, in eV", "methods_and_checks": ["Plane-wave PAW DFT on slabs in the DFT code. Learned potentials proposed the structures, r²SCAN+rVV10 converged them, and any other method is a single point on those. Energies have no zero-point terms. Each member has the fastest of its searched reactions, by transition-state theory at 250 °C and 10 Pa, so the sort can change along the series. A product can fall back until its by-product leaves, or until a further step uses it up, which is assumed to take a second. An H atom that splits off an arriving molecule on a metal is assumed not to return. The layer is one packing in a small periodic cell, on an ideal slab, and a missing molecule repeats in every cell. A real layer has a range of gaps, and boundaries and dirt, and can spread aside to make room. A co-reactant can also change it, as by hydrolysing a silane's remaining ligands. So these numbers don't say whether a real film grows. No barrier in a layer has been checked against a measurement. Forty cases on layers were searched again, from another seed and with twice the effort. In r²SCAN+rVV10, 76 bound states moved by 0.06 eV on average (5% of the binding), and three were lower by 0.2 to 0.9 eV. 126 reactions' tops moved by 0.15 eV (13% of their mean distance from the gas's level): 12 were lower by 0.2 to 1.3 eV, and 14 higher by 0.2 to 1.0. So the fastest rate at 250 °C moved over a hundredfold on 17 of 75 faces. Both searches share their potentials and their rules for sites, and can miss the same path. These are calculated steps on ideal slabs, and no forecast of whether or where a film grows, even where the methods agree. A rule that we built on such steps called 22 of 50 published cases of selective deposition rightly (44%), where always saying “no selectivity” gets 25."], "members": [{"member": "amorphous Al₂O₃ with 7.2 OH per nm²", "r²SCAN+rVV10": -0.5, "rev-vdW-DF2": -0.41, "optB88-vdW": -0.6, "HSE06-D3(BJ)": -0.6, "ωB97M-V": -0.55}, {"member": "amorphous SiO₂ with 4.1 OH per nm²", "r²SCAN+rVV10": -1.12, "rev-vdW-DF2": -0.93, "optB88-vdW": -1.14, "HSE06-D3(BJ)": -1.2, "ωB97M-V": -1.04}, {"member": "bare Mo(110)", "r²SCAN+rVV10": -3.21, "rev-vdW-DF2": -2.73, "optB88-vdW": -2.85}, {"member": "bare TiN(100)", "r²SCAN+rVV10": -0.48, "rev-vdW-DF2": -0.41, "optB88-vdW": -0.56}]}, {"quantity": "the energy of the fastest reaction's top on the full layer, from the reactants, in eV", "methods_and_checks": ["Plane-wave PAW DFT on slabs in the DFT code. Learned potentials proposed the structures, r²SCAN+rVV10 converged them, and any other method is a single point on those. Energies have no zero-point terms. Each member has the fastest of its searched reactions, by transition-state theory at 250 °C and 10 Pa, so the sort can change along the series. A product can fall back until its by-product leaves, or until a further step uses it up, which is assumed to take a second. An H atom that splits off an arriving molecule on a metal is assumed not to return. The layer is one packing in a small periodic cell, on an ideal slab, and a missing molecule repeats in every cell. A real layer has a range of gaps, and boundaries and dirt, and can spread aside to make room. A co-reactant can also change it, as by hydrolysing a silane's remaining ligands. So these numbers don't say whether a real film grows. No barrier in a layer has been checked against a measurement. Forty cases on layers were searched again, from another seed and with twice the effort. In r²SCAN+rVV10, 76 bound states moved by 0.06 eV on average (5% of the binding), and three were lower by 0.2 to 0.9 eV. 126 reactions' tops moved by 0.15 eV (13% of their mean distance from the gas's level): 12 were lower by 0.2 to 1.3 eV, and 14 higher by 0.2 to 1.0. So the fastest rate at 250 °C moved over a hundredfold on 17 of 75 faces. Both searches share their potentials and their rules for sites, and can miss the same path. These are calculated steps on ideal slabs, and no forecast of whether or where a film grows, even where the methods agree. A rule that we built on such steps called 22 of 50 published cases of selective deposition rightly (44%), where always saying “no selectivity” gets 25."], "members": [{"member": "amorphous Al₂O₃ with 7.2 OH per nm²", "note": "O–H* + MoO₂Cl₂ → O–MoO₂Cl* + HCl.", "r²SCAN+rVV10": 0.98, "rev-vdW-DF2": 1.15, "optB88-vdW": 0.91, "HSE06-D3(BJ)": 1.04, "ωB97M-V": 0.93}, {"member": "amorphous SiO₂ with 4.1 OH per nm²", "note": "O–H* + MoO₂Cl₂ → O–MoO₂Cl* + HCl.", "r²SCAN+rVV10": 0.25, "rev-vdW-DF2": 0.39, "optB88-vdW": 0.21, "HSE06-D3(BJ)": 0.2, "ωB97M-V": 0.34}, {"member": "bare Mo(110)", "note": "MoO₂Cl₂ → MoO₂Cl* + Cl*. It's taken to have no barrier, which DFT didn't test. Somewhere on its path inhibitors have moved across the face, with no barrier calculated for that."}, {"member": "bare TiN(100)", "note": "MoO₂Cl₂ → MoO₂Cl* + Cl*. The single point of the reaction's top lies 0.08 eV below the run that made its structure, so the two are probably in different electronic states.", "r²SCAN+rVV10": 2.24, "rev-vdW-DF2": 2.59, "optB88-vdW": 2.39}]}, {"quantity": "the whole precursor's adsorption energy on the layer with one molecule missing, in eV", "methods_and_checks": ["Plane-wave PAW DFT on slabs in the DFT code. Learned potentials proposed the structures, r²SCAN+rVV10 converged them, and any other method is a single point on those. Energies have no zero-point terms. Each member has the fastest of its searched reactions, by transition-state theory at 250 °C and 10 Pa, so the sort can change along the series. A product can fall back until its by-product leaves, or until a further step uses it up, which is assumed to take a second. An H atom that splits off an arriving molecule on a metal is assumed not to return. The layer is one packing in a small periodic cell, on an ideal slab, and a missing molecule repeats in every cell. A real layer has a range of gaps, and boundaries and dirt, and can spread aside to make room. A co-reactant can also change it, as by hydrolysing a silane's remaining ligands. So these numbers don't say whether a real film grows. No barrier in a layer has been checked against a measurement. Forty cases on layers were searched again, from another seed and with twice the effort. In r²SCAN+rVV10, 76 bound states moved by 0.06 eV on average (5% of the binding), and three were lower by 0.2 to 0.9 eV. 126 reactions' tops moved by 0.15 eV (13% of their mean distance from the gas's level): 12 were lower by 0.2 to 1.3 eV, and 14 higher by 0.2 to 1.0. So the fastest rate at 250 °C moved over a hundredfold on 17 of 75 faces. Both searches share their potentials and their rules for sites, and can miss the same path. These are calculated steps on ideal slabs, and no forecast of whether or where a film grows, even where the methods agree. A rule that we built on such steps called 22 of 50 published cases of selective deposition rightly (44%), where always saying “no selectivity” gets 25."], "members": [{"member": "amorphous Al₂O₃ with 7.2 OH per nm²", "r²SCAN+rVV10": -1.33, "rev-vdW-DF2": -1.19, "optB88-vdW": -1.37, "HSE06-D3(BJ)": -1.39, "ωB97M-V": -1.33}, {"member": "amorphous SiO₂ with 4.1 OH per nm²", "note": "The full layer's own pose binds less well without the missing molecule.", "r²SCAN+rVV10": -0.85, "rev-vdW-DF2": -0.6, "optB88-vdW": -0.79, "HSE06-D3(BJ)": -0.82, "ωB97M-V": -0.93}, {"member": "bare Mo(110)", "r²SCAN+rVV10": -4.98, "rev-vdW-DF2": -4.46, "optB88-vdW": -4.47}, {"member": "bare TiN(100)", "note": "It binds more strongly beyond a barrier to its entry.", "r²SCAN+rVV10": -0.44, "rev-vdW-DF2": -0.37, "optB88-vdW": -0.51}]}, {"quantity": "the energy of the fastest reaction's top on the layer with one molecule missing, from the reactants, in eV", "methods_and_checks": ["Plane-wave PAW DFT on slabs in the DFT code. Learned potentials proposed the structures, r²SCAN+rVV10 converged them, and any other method is a single point on those. Energies have no zero-point terms. Each member has the fastest of its searched reactions, by transition-state theory at 250 °C and 10 Pa, so the sort can change along the series. A product can fall back until its by-product leaves, or until a further step uses it up, which is assumed to take a second. An H atom that splits off an arriving molecule on a metal is assumed not to return. The layer is one packing in a small periodic cell, on an ideal slab, and a missing molecule repeats in every cell. A real layer has a range of gaps, and boundaries and dirt, and can spread aside to make room. A co-reactant can also change it, as by hydrolysing a silane's remaining ligands. So these numbers don't say whether a real film grows. No barrier in a layer has been checked against a measurement. Forty cases on layers were searched again, from another seed and with twice the effort. In r²SCAN+rVV10, 76 bound states moved by 0.06 eV on average (5% of the binding), and three were lower by 0.2 to 0.9 eV. 126 reactions' tops moved by 0.15 eV (13% of their mean distance from the gas's level): 12 were lower by 0.2 to 1.3 eV, and 14 higher by 0.2 to 1.0. So the fastest rate at 250 °C moved over a hundredfold on 17 of 75 faces. Both searches share their potentials and their rules for sites, and can miss the same path. These are calculated steps on ideal slabs, and no forecast of whether or where a film grows, even where the methods agree. A rule that we built on such steps called 22 of 50 published cases of selective deposition rightly (44%), where always saying “no selectivity” gets 25."], "members": [{"member": "amorphous Al₂O₃ with 7.2 OH per nm²", "note": "O–H* + MoO₂Cl₂ → O–MoO₂Cl* + HCl. Somewhere on its path other bonds changed too, or an inhibitor was pushed up.", "r²SCAN+rVV10": -0.39, "rev-vdW-DF2": -0.19, "optB88-vdW": -0.42, "HSE06-D3(BJ)": -0.42, "ωB97M-V": -0.29}, {"member": "amorphous SiO₂ with 4.1 OH per nm²", "note": "O–H* + MoO₂Cl₂ → O–MoO₂Cl* + HCl.", "r²SCAN+rVV10": 0.23, "rev-vdW-DF2": 0.32, "optB88-vdW": 0.18, "HSE06-D3(BJ)": 0.2, "ωB97M-V": 0.37}, {"member": "bare Mo(110)", "note": "MoO₂Cl₂ → MoO₂Cl* + Cl*. It's taken to have no barrier, which DFT didn't test."}, {"member": "bare TiN(100)", "note": "MoO₂Cl₂ → MoO₂Cl₂*, between the inhibitors. Its top is a constrained structure, and no saddle.", "r²SCAN+rVV10": 0.57, "rev-vdW-DF2": 0.85, "optB88-vdW": 0.58}]}]}